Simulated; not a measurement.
{"formula": "BaNbF7", "space_group": "P2_1/m", "property": "Bader charges", "method": {"name": "r²SCAN, with Bader's analysis of the density", "program": "our DFT code", "known_error": "In our tests on over 100 crystals, our DFT code's and VASP's mean charges of an element differed by 0.01 e in the median, and by about 0.3 e at most, in perchlorates, where our DFT code's match a calculation with all the electrons."}, "notes": ["Sites are numbered by element in the order of the structure's list, and are given only where an element's atoms differ by 0.05 e or more.", "A Bader charge is not an oxidation state: in a salt it's usually smaller, and in an alloy it also counts how the atoms share the space.", "Our own script averages the atoms' charges, and gives any maximum of the density on a bond between two like atoms of a non-metal or metalloid to those atoms.", "The remaining notes are on the crystal's structure and ground state.", "The gap of a halide in r²SCAN is typically 25 to 35% too narrow, by our tests."], "caution": "The crystal's structure or ground state is in some doubt; see the notes after the results.", "values": {"mean_charges_e": {"Ba": 1.79, "Nb": 3.16, "F": -0.71}, "charges_of_unlike_sites_e": {"F1": -0.68, "F2": -0.73, "F3": -0.7, "F4": -0.74, "F5": -0.68}, "mean_basin_volumes_Å3": {"Ba": 23.4, "Nb": 8.5, "F": 14.1}}, "structure": {"cell": {"a": 4.989, "b": 7.508, "c": 7.003, "beta": 94.12}, "sites": [["Ba", "2e", 0.0343, 0.25, 0.313], ["Nb", "2e", 0.4566, 0.25, 0.7832], ["F", "2e", 0.1582, 0.25, 0.9426], ["F", "2e", 0.5787, 0.25, 0.5182], ["F", "2e", 0.6254, 0.25, 0.0447], ["F", "4f", 0.1967, 0.0797, 0.6466], ["F", "4f", 0.3336, 0.5364, 0.2112]], "relaxed_in": "r²SCAN", "starting_structure": "a guess, made by putting other elements into a known structure and scaling its cell"}, "ground_state": {"method": "r²SCAN", "program": "our DFT code", "energy_above_hull_meV_per_atom": 8, "magnetic_order": "none"}, "notes_on_the_results": {"notes": ["The remaining notes are on the crystal's structure and ground state.", "The crystal lies 8 meV per atom above another structure of this formula, one built by analogy with a form of BaTaF₇, in space group Pa-3."]}, "run_times": {"this_property": ["Our DFT code, r²SCAN single point with Bader charges (18 atoms, 160 k-points): 14 s on 16 vCPUs (AMD EPYC)."]}}